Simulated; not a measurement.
{"property": "energy of a planar fault", "host": "GaAs", "host_structure": "zinc-blende", "fault": "antiphase boundary on (1 1 0)", "condition": "2×10²⁰ free electrons per cm³", "series": ["The antiphase boundary on (1 1 0) in zinc-blende GaAs, by free carriers"], "definition": "The energy is the excess over the perfect crystal, for each unit of the fault's area. The two elements change places across the boundary, so that as built like atoms bond, as many of each. As it relaxed, its two sides moved 0.3 Å sideways from the ideal structure's. The carriers have a uniform background of opposite charge in place of dopants, in the neutral crystal's lattice. The smearing weakens their binding, and a deep level can draw only on the carriers of this short cell.", "method": "r²SCAN, with plane waves and PAW, in a periodic cell of 60 atoms with no vacuum, and two boundaries in its 60 Å. Its structure was searched for in the unstrained neutral crystal. The learned potential PET-MAD relaxed 4 shaken starts, and 4 in cells doubled in the plane. r²SCAN relaxed the ideal structure, the potential's lowest and a shake of the best, with the atoms and the cell's third vector free. No atom was added or removed. The best was then shaken and relaxed again with the free carriers, so a quite different form that this favours would be missed. The plane waves faded out smoothly about a cutoff of 390 eV, with Gaussian smearing of 0.1 eV, and energies are taken to zero width. It was relaxed on 13×9×1 k-points, and its energy is on 25×18×2. The DFT code's search for lower electronic states ran on each final structure, and included magnetic ones. HSE06, PBEsol and LDA repeated it as single points on r²SCAN's structures, at 300, 300 and 300 eV. The structures were scaled by 0.999 for PBEsol and 0.989 for LDA, which brings the pure host to that functional's own volume. HSE06 took the coarser mesh, and its energies add r²SCAN's change from that to the finer one. There is no spin–orbit coupling, and no vibration or temperature. Neighbours are listed out to 2.99 Å, or to 1.22 times the nearest one's distance if that is more.", "known_errors": "Boundaries of this sort haven't been checked against measurements. Cells half as long again moved 14 faults' energies by 1.2 mJ/m² (0.5%) on average, and at most by 9 (2.5%). A search with about three times the starts changed none of 19 boundaries drawn at random. The effect of strain or of carriers hasn't been checked against measurements.", "fault_energy_mJ_per_m2": {"r2SCAN": 479, "HSE06": 487, "PBEsol": 414, "LDA": 424}, "agreement": "The methods agree on the sign. They span 73, or 16% of their mean size.", "at_the_fault_r2SCAN": {"energy_for_each_cell_of_the_plane_meV": 679.7, "area_of_that_cell_ang2": 22.72, "on_the_coarser_mesh_mJ_per_m2": 479, "expansion_along_the_normal_ang": 0.056, "nearest_inequivalent_atoms": [{"element": "Ga", "height_ang": -5.05, "neighbours_ang": "1 As at 2.444, 3 As at 2.453", "bader_charge_e": 0.76}, {"element": "As", "height_ang": -5.02, "neighbours_ang": "2 Ga at 2.454, 1 Ga at 2.459, 1 Ga at 2.465", "bader_charge_e": -0.77}, {"element": "As", "height_ang": -3.05, "neighbours_ang": "1 Ga at 2.444, 2 Ga at 2.451, 1 Ga at 2.459", "bader_charge_e": -0.78}, {"element": "Ga", "height_ang": -3.02, "neighbours_ang": "2 As at 2.451, 1 As at 2.465, 1 As at 2.483", "bader_charge_e": 0.75}, {"element": "As", "height_ang": -1.05, "neighbours_ang": "1 As at 2.456, 2 Ga at 2.477, 1 Ga at 2.483", "bader_charge_e": -0.53}, {"element": "Ga", "height_ang": -0.95, "neighbours_ang": "1 Ga at 2.422, 1 As at 2.459, 2 As at 2.477", "bader_charge_e": 0.53}]}, "perfect_crystal_r2SCAN": {"space_group": "F-43m (216)", "unstrained_cell_to_which_the_indices_refer": {"a_ang": 5.668, "b_ang": 5.668, "c_ang": 5.668, "alpha": 90.0, "beta": 90.0, "gamma": 90.0}, "bulk_modulus_at_fixed_shape_and_sites_GPa": 72, "unstrained_gap_eV": 0.96, "atoms": [{"element": "Ga", "neighbours_ang": "4 As at 2.454", "bader_charge_e": 0.76}, {"element": "As", "neighbours_ang": "4 Ga at 2.454", "bader_charge_e": -0.77}]}, "structure_r2SCAN": {"space_group": "Pmma (51)", "cell_ang": [[4.008, 0.0, 0.0], [0.0, 5.668, 0.0], [0.0, 0.0, 60.23]], "atoms_ang": ["Ga 2.002 3.002 0.949", "As -0.002 4.419 0.951", "Ga -0.002 0.167 2.957", "As 2.002 1.585 2.951", "Ga 2.002 3.002 4.954", "As -0.002 4.419 4.963", "Ga -0.002 0.168 6.973", "As 2.002 1.585 6.954", "Ga 2.002 3.001 8.955", "As -0.002 4.417 8.982", "Ga -0.002 0.187 10.984", "As 2.002 1.599 10.957", "Ga 2.002 2.884 13.053", "As -0.002 4.336 12.949", "As -0.002 -0.072 15.057", "Ga 2.002 1.380 14.952", "As 2.002 2.665 17.048", "Ga -0.002 4.076 17.021", "As -0.002 -0.154 19.024", "Ga 2.002 1.263 19.050", "As 2.002 2.678 21.052", "Ga -0.002 4.096 21.033", "As -0.002 -0.156 23.043", "Ga 2.002 1.262 23.052", "As 2.002 2.678 25.055", "Ga -0.002 4.096 25.048", "As -0.002 -0.155 27.055", "Ga 2.002 1.262 27.057", "As 2.002 2.679 29.060", "Ga -0.002 4.096 29.060", "As -0.002 -0.155 31.066", "Ga 2.002 1.262 31.064", "As 2.002 2.678 33.066", "Ga -0.002 4.096 33.072", "As -0.002 -0.156 35.078", "Ga 2.002 1.262 35.069", "As 2.002 2.678 37.069", "Ga -0.002 4.096 37.088", "As -0.002 -0.154 39.097", "Ga 2.002 1.263 39.070", "As 2.002 2.665 41.072", "Ga -0.002 4.076 41.099", "As -0.002 -0.072 43.064", "Ga 2.002 1.380 43.169", "Ga 2.002 2.884 45.067", "As -0.002 4.336 45.172", "Ga -0.002 0.187 47.136", "As 2.002 1.599 47.164", "Ga 2.002 3.001 49.166", "As -0.002 4.417 49.139", "Ga -0.002 0.168 51.148", "As 2.002 1.585 51.167", "Ga 2.002 3.002 53.167", "As -0.002 4.419 53.158", "Ga -0.002 0.167 55.164", "As 2.002 1.585 55.170", "Ga 2.002 3.002 57.172", "As -0.002 4.419 57.170", "Ga -0.002 0.167 59.175", "As 2.002 1.585 59.175"]}, "notes_on_the_results": {"doubts": ["In HSE06 the DFT code warned of excitonic_instability. That is a numerical caution on a cell with little or no gap, and not a finding."]}, "run_times": ["r²SCAN relaxation of the perfect crystal, in the DFT code (2 atoms): 9 s on 8 vCPUs (AMD EPYC).", "a search of a boundary's structures on the learned potential PET-MAD (60 atoms): 38 s on 16 vCPUs (AMD EPYC).", "r²SCAN relaxation of a fault, with single points of it and of the perfect crystal, in the DFT code (60 atoms): 899 s on 16 vCPUs (AMD EPYC).", "r²SCAN relaxation of a fault under its strain or carriers, with single points of it and of the perfect crystal, in the DFT code, in which at least one calculation stopped for want of memory (60 atoms): 2,876 s on 16 vCPUs (Intel Xeon).", "HSE06 single points on r²SCAN's structures, in the DFT code (60 atoms): 881 s on 32 vCPUs (AMD EPYC).", "PBEsol search for the perfect crystal's volume, in the DFT code (2 atoms): 3 s on 8 vCPUs (AMD EPYC).", "PBEsol single points on r²SCAN's structures, in the DFT code (60 atoms): 448 s on 32 vCPUs (Intel Xeon).", "LDA search for the perfect crystal's volume, in the DFT code (2 atoms): 4 s on 8 vCPUs (AMD EPYC).", "LDA single points on r²SCAN's structures, in the DFT code (60 atoms): 380 s on 32 vCPUs (AMD EPYC)."]}